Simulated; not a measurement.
{"material": "Fm-3m Co₂FeAl(110) on I-42d ZnSnP₂(110)", "family": "metals on semiconductors and insulators", "design": {"substrate": "ZnSnP2", "film": "Co2FeAl", "fit": 1}, "method": "One abrupt interface between two stoichiometric slabs in vacuum, at 0 K, with the film strained to the substrate. Indices are on the axes of each space group's standard setting. Each crystal was relaxed beforehand in r²SCAN+rVV10 in VASP. The learned potential PET-MAD ranked its faces and endings, and with D3 chose the arrangement, and but for magnetic metals and some other magnets set the film's thinning and inner displacements and each slab's far face, which DFT holds as they are. r²SCAN+rVV10 in our DFT code (PAW, 480 eV, dipole correction) relaxed up to 6 Å on each side of the interface, and the same atoms of each slab alone, for up to three pairs of endings. The values are those of the pair with the highest work of separation less the cost of its two cuts, which is the potential's less what the bare slabs gain in DFT. Band edges are those of the unstrained bulk crystals in HSE06, plus any spin–orbit shift from r²SCAN in VASP, lined up by the atoms' potentials in each slab's middle, and followed to the interface along any field there.", "check_against_measurements": {"summary": "The barriers were compared with published measurements on 249 pairs, whatever face was measured and with a pair's two barriers related by its measured gap, and were 0.45 eV off for electrons and 0.53 for holes (root mean square), with the largest misses on wide gaps. Their differences between two substrates under one metal beat predicting none, though for electrons only narrowly without the gaps of over 5 eV, but those between two metals on one substrate didn't: they were 0.44 eV off against 0.38, though 70% of those measured at 0.2 eV or more had the right sign. The works were compared with those of 62 pairs, mostly from liquid drops on ceramics or glass and then raised by 28% (the median by which the solid metals' calculated surface energies exceed their liquids' measured surface tensions), and were 0.76 J/m² too high on average, most of all on nitrides, SiC and diamond, and their differences were worse than predicting none (1.04 against 0.54 J/m²). The dipole is unchecked. Where two metals' barriers were calculated to differ by 0.65 eV or more, the measured difference was typically a third of that, so a ranking of metals is the calculation's, and may not hold in real contacts. The 25 electron barriers that were calculated at 0.6 eV or less, with 1.5 eV or more for holes, were 0.5 eV too low on average. About a fifth of the library was added after this comparison: most of its magnets, ordered alloys and semimetals, every crystal of over 24 atoms, and those with Pr, Nd or a noble gas. Eleven electron barriers with those metals, seven of them Cr's, were then 0.77 eV off, or 0.43 without Cr on BN, which was 2.2 eV too low. Three more were stopped unfinished.", "properties": {"electron barrier": {"bar": "missed, with an error in a change of substrate of 0.63 eV, against a bar of 0.40 and 1.31 for predicting no change", "least_change_taken_as_resolved": "0.65 eV"}, "hole barrier": {"bar": "missed, with an error in a change of substrate of 0.80 eV, against a bar of 0.40 and 1.71 for predicting no change", "least_change_taken_as_resolved": "0.8 eV"}}, "failed": {"a barrier's change between two metals on one substrate": "an error of 0.44 eV, against a bar of 0.40 and 0.38 for predicting no change", "work of separation": "an error in a change of 1.04 J/m², against a bar of 0.45 and 0.54 for predicting no change"}}, "known_limit": "Against measurements of liquid metals on crystals with a gap, this method's works of separation did worse than predicting no change. They are those of ideal, clean faces, and can be many times the measured ones, above all on diamond, SiC and nitrides. Our DFT code often warns that a k-mesh, which is shifted off Γ, lacks the crystal's symmetry. For 107 bulk crystals with that warning, the HSE06 gaps were within 0.1 eV of VASP's. Its effect on the slabs is untested.", "warnings": ["Nothing tests how far the two crystals would react in time, or whether this interface could be grown. Other faces, endings or oxygen contents can give very different values."], "substrate": {"formula": "ZnSnP2", "space_group": "I-42d", "lattice_lengths_A": [5.631, 5.631, 11.285], "face": "(110)", "cells_in_the_ending": 1, "outer_planes_before_relaxing": "ZnSnP₂, ZnSnP₂ at 2.1 Å", "on_the_relaxed_bare_face": "each element's outermost atom lies at a depth of 0.0 Å for P, 0.7 Å for Sn and 0.7 Å for Zn", "hse06_gap_eV": 1.72, "r2scan_rvv10_gap_without_spin_orbit_coupling_eV": 1.29, "spin_orbit_coupling_included": true, "bare_ionisation_energy_eV": 5.61, "bare_electron_affinity_eV": 3.9}, "film": {"formula": "Co2FeAl", "space_group": "Fm-3m", "lattice_lengths_A": [5.644, 5.644, 5.644], "face": "(110)", "cells_in_the_ending": 1, "outer_planes_before_relaxing": "Co₂FeAl, Co₂FeAl at 2.0 Å", "on_the_relaxed_bare_face": "each element's outermost atom lies at a depth of 0.0 Å for Al, 0.0 Å for Co and 0.1 Å for Fe", "note": "The lattice lengths are the unstrained crystal's, and the bare levels the strained film's.", "bare_work_function_eV": 4.87}, "fit": "2 cells of Co₂FeAl(110) on 1 of ZnSnP₂(110), with [1-12] along [1-11], in 44.9 Å² and 96 atoms; the film is strained by +0.0% and −0.2% in the plane and +0.1% along its normal", "values": {"electron_barrier_eV": 0.56, "hole_barrier_eV": 1.16, "work_of_separation_J_per_m2": 2.62, "shortest_distance_across_A": 2.15, "interface_dipole_eV": 0.42}, "standard_errors": {}, "definitions": {"electron_barrier_eV": "The substrate's conduction edge less the Fermi level.", "hole_barrier_eV": "The Fermi level less the substrate's valence edge.", "work_of_separation_J_per_m2": "The energy to part the interface into two relaxed slabs, with the film still strained.", "shortest_distance_across_A": "The shortest distance between an atom of the substrate and one of the film.", "interface_dipole_eV": "How far joining raises the film's levels against the substrate's, from where a common vacuum level puts them."}, "search": ["the learned potential PET-MAD, with D3's dispersion, relaxed 32 placings, and has a work of separation of 2.49 J/m² for this one", "ZnSnP₂ ends, before relaxing and in one cell of its face, in ZnSnP₂, ZnSnP₂ at 2.1 Å", "Co₂FeAl ends, before relaxing and in one cell of its face, in Co₂FeAl, Co₂FeAl at 2.0 Å", "the potential has no spin, and was given Ni in place of Co and Cr in place of Fe", "in the search, ferromagnetic Co₂FeAl kept its bulk's structure throughout"], "other_endings": [], "bonding": "shortest distance across 2.15 Å (Co–P, the film's atom first); contacts within 1.17 times their covalent radii and 0.7 Å of both atoms' shortest: Co–P 8.9 per nm² at 2.15–2.34 Å, Fe–Zn 2.2 per nm² at 2.53 Å, Fe–P 8.9 per nm² at 2.58–2.78 Å, Al–Zn 2.2 per nm² at 2.60 Å, Al–Sn 2.2 per nm² at 2.67 Å, Fe–Sn 2.2 per nm² at 2.69 Å, Co–Zn 4.5 per nm² at 2.75–2.86 Å, Co–Sn 4.5 per nm² at 2.78–2.91 Å", "structure": {"cell_A": [[6.906, 0.0, 0.0], [-2.315, 6.506, 0.0], [0.0, 0.0, 48.0]], "symbols": "P Zn Sn P P Zn Sn P P Zn Sn P P Zn Sn P P Zn Sn P P Zn Sn P P Zn Sn P P Zn Sn P P Zn Sn P P Zn Sn P P Zn Sn P P Zn Sn P Co Co Fe Al Co Co Fe Al Co Co Fe Al Co Co Fe Al Co Co Fe Al Co Co Fe Al Co Co Fe Al Co Co Fe Al Co Co Fe Al Co Co Fe Al Co Co Fe Al Co Co Fe Al", "substrate_atoms": 48, "positions_from_the_learned_potential_A": [[5.89, 0.79, 7.0], [-0.83, 3.08, 7.6], [1.4, 6.22, 7.56], [1.23, 3.89, 6.94], [4.52, 3.98, 9.09], [2.24, 3.29, 9.03], [-2.28, 6.5, 9.15], [2.36, 0.92, 9.26], [1.2, 4.12, 11.05], [1.15, 6.5, 11.17], [5.74, 3.24, 11.16], [5.72, 0.73, 11.25], [2.25, 0.74, 13.06], [0.0, 0.0, 13.15], [2.3, 3.25, 13.15], [4.65, 4.14, 13.23], [5.8, 0.88, 15.05], [-1.16, 3.25, 15.14], [3.45, 0.0, 15.14], [1.09, 4.0, 15.22], [4.55, 4.0, 17.04], [2.3, 3.25, 17.13], [0.0, 0.0, 17.13], [2.35, 0.88, 17.22], [1.19, 4.14, 19.03], [3.45, 0.0, 19.12], [-1.16, 3.25, 19.12], [5.7, 0.74, 19.21], [2.25, 0.74, 21.02], [0.0, 0.0, 21.11], [2.3, 3.25, 21.11], [4.65, 4.14, 21.2], [5.8, 0.88, 23.01], [-1.16, 3.25, 23.1], [3.45, 0.0, 23.1], [1.09, 4.0, 23.19], [4.55, 4.0, 25.02], [2.32, 3.22, 25.02], [0.0, 0.01, 25.07], [2.36, 0.87, 25.22], [1.18, 4.15, 26.87], [1.14, 6.49, 27.14], [5.72, 3.31, 27.14], [5.7, 0.78, 27.16], [2.45, 0.57, 29.24], [-0.01, 0.08, 28.98], [2.19, 3.12, 28.87], [4.73, 4.2, 29.37], [2.48, 3.73, 41.06], [0.17, 5.35, 41.06], [0.18, 2.91, 41.06], [4.78, 4.54, 41.06], [-0.98, 3.73, 39.06], [1.33, 2.1, 39.06], [-0.98, 6.17, 39.06], [1.32, 4.54, 39.06], [2.48, 3.73, 37.07], [0.17, 5.35, 37.07], [0.18, 2.91, 37.07], [4.78, 4.54, 37.07], [-0.98, 3.73, 35.07], [1.33, 2.1, 35.07], [-0.98, 6.17, 35.07], [1.32, 4.54, 35.07], [2.48, 3.73, 33.07], [0.17, 5.35, 33.07], [0.18, 2.91, 33.07], [4.78, 4.54, 33.07], [-0.98, 3.73, 31.07], [1.33, 2.1, 31.07], [-0.98, 6.17, 31.07], [1.32, 4.54, 31.07], [0.18, 0.47, 41.06], [4.78, 2.1, 41.06], [2.47, 6.17, 41.06], [2.48, 1.29, 41.06], [3.63, 0.47, 39.06], [3.62, 5.35, 39.06], [3.63, 2.91, 39.06], [5.93, 1.29, 39.06], [0.18, 0.47, 37.07], [4.78, 2.1, 37.07], [2.47, 6.17, 37.07], [2.48, 1.29, 37.07], [3.63, 0.47, 35.07], [3.62, 5.35, 35.07], [3.63, 2.91, 35.07], [5.93, 1.29, 35.07], [0.18, 0.47, 33.07], [4.78, 2.1, 33.07], [2.47, 6.17, 33.07], [2.48, 1.29, 33.07], [3.63, 0.47, 31.07], [3.62, 5.35, 31.07], [3.63, 2.91, 31.07], [5.93, 1.29, 31.07]], "relaxed_positions_A": [[5.89, 0.79, 7.0], [-0.83, 3.08, 7.6], [1.4, 6.22, 7.56], [1.23, 3.89, 6.94], [4.52, 3.98, 9.09], [2.24, 3.29, 9.03], [-2.28, 6.5, 9.15], [2.36, 0.92, 9.26], [1.2, 4.12, 11.05], [1.15, 6.5, 11.17], [5.74, 3.24, 11.16], [5.72, 0.73, 11.25], [2.25, 0.74, 13.06], [0.0, 0.0, 13.15], [2.3, 3.25, 13.15], [4.65, 4.14, 13.23], [5.8, 0.88, 15.05], [-1.16, 3.25, 15.14], [3.45, 0.0, 15.14], [1.09, 4.0, 15.22], [4.55, 4.0, 17.04], [2.3, 3.25, 17.13], [0.0, 0.0, 17.13], [2.35, 0.88, 17.22], [1.19, 4.14, 19.03], [3.45, 0.0, 19.12], [-1.16, 3.25, 19.12], [5.7, 0.74, 19.21], [2.25, 0.74, 21.02], [0.0, 0.0, 21.11], [2.3, 3.25, 21.11], [4.65, 4.14, 21.2], [5.8, 0.88, 23.01], [-1.16, 3.25, 23.1], [3.45, 0.0, 23.1], [1.09, 4.0, 23.19], [4.56, 3.99, 25.01], [2.33, 3.24, 25.03], [0.01, 0.0, 25.09], [2.36, 0.88, 25.2], [1.21, 4.17, 26.88], [1.14, 6.52, 27.14], [5.79, 3.26, 27.1], [5.74, 0.73, 27.2], [2.57, 0.6, 29.28], [0.16, 0.05, 28.96], [2.31, 3.26, 28.91], [4.88, 4.05, 29.35], [2.41, 3.3, 41.05], [0.1, 4.92, 41.05], [0.11, 2.48, 41.05], [4.71, 4.11, 41.05], [-1.04, 3.3, 39.06], [1.26, 1.67, 39.06], [-1.05, 5.74, 39.06], [1.26, 4.11, 39.06], [2.41, 3.3, 37.06], [0.1, 4.92, 37.06], [0.11, 2.48, 37.06], [4.71, 4.11, 37.06], [-1.05, 3.29, 35.05], [1.26, 1.67, 35.05], [-1.06, 5.74, 35.07], [1.25, 4.1, 35.07], [2.4, 3.29, 33.03], [0.07, 4.93, 33.08], [0.12, 2.47, 33.06], [4.68, 4.12, 33.07], [-1.08, 3.3, 31.13], [1.26, 1.64, 30.92], [-1.04, 5.71, 31.07], [1.17, 4.15, 31.14], [0.11, 0.04, 41.05], [4.71, 1.67, 41.05], [2.4, 5.74, 41.05], [2.41, 0.86, 41.05], [3.57, 0.04, 39.06], [3.56, 4.92, 39.06], [3.56, 2.48, 39.06], [5.87, 0.86, 39.06], [0.11, 0.04, 37.06], [4.71, 1.67, 37.06], [2.4, 5.74, 37.06], [2.41, 0.86, 37.06], [3.56, 0.04, 35.05], [3.55, 4.92, 35.06], [3.56, 2.48, 35.08], [5.87, 0.85, 35.07], [0.1, 0.04, 33.03], [4.7, 1.67, 33.08], [2.41, 5.72, 33.06], [2.38, 0.86, 33.06], [3.54, 0.05, 31.13], [3.53, 4.91, 30.96], [3.62, 2.43, 31.1], [5.81, 0.88, 31.08]], "largest_force_eV_per_A": 0.068}, "run_times": ["structure search with the learned potential PET-MAD and D3 (96 atoms): 179 s on 16 vCPUs (AMD EPYC).", "r²SCAN+rVV10 potentials and edges of a bulk crystal in our DFT code (8 atoms): 7 s on 16 vCPUs (AMD EPYC).", "HSE06 band edges of a bulk crystal in our DFT code (8 atoms): 9 s on 16 vCPUs (AMD EPYC).", "r²SCAN+rVV10 relaxation of a slab in our DFT code, 3 runs (48 to 96 atoms): 102 to 2,236 s each on 16 vCPUs (Intel Xeon).", "r²SCAN+rVV10 single point of a slab in our DFT code (96 atoms): 354 s on 60 vCPUs (AMD EPYC).", "r²SCAN+rVV10 single point of a slab in our DFT code, 2 runs (48 atoms): 116 to 202 s each on 16 vCPUs (Intel Xeon)."]}